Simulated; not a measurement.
{"material": "R3m MoS₂(0001) on R3m CsGeI₃(11-20)", "family": "junctions of semiconductors and insulators", "design": {"substrate": "CsGeI3", "film": "MoS2 R3m", "fit": 1}, "method": "One abrupt interface between two stoichiometric slabs in vacuum, at 0 K, with the film strained to the substrate. Indices are on the axes of each space group's standard setting. Each crystal was relaxed beforehand in r²SCAN+rVV10 in VASP. The learned potential PET-MAD ranked its faces and endings, and with D3 chose the arrangement, and but for magnetic metals and some other magnets set the film's thinning and inner displacements and each slab's far face, which DFT holds as they are. r²SCAN+rVV10 in our DFT code (PAW, 480 eV, dipole correction) relaxed up to 6 Å on each side of the interface, and the same atoms of each slab alone, for up to three pairs of endings. The values are those of the pair with the highest work of separation less the cost of its two cuts, which is the potential's less what the bare slabs gain in DFT. Band edges are those of the unstrained bulk crystals in HSE06, plus any spin–orbit shift from r²SCAN in VASP, lined up by the atoms' potentials in each slab's middle, and followed to the interface along any field there.", "check_against_measurements": {"summary": "The valence offsets were compared with published measurements on 103 pairs, whatever face was measured, and the conduction offsets on 40, many of them derived from measured gaps. They were 0.91 and 0.93 eV off (root mean square). Half of the valence offsets were within 0.38 eV, but 19 missed by over 1 eV, and the worst by 3.9 eV. Sorted afterwards, those with a face that is said to be made neutral by a partly filled plane, or with a warning of a field, did no better than predicting no change, and those with a gap of over 6 eV were about 1.2 eV off. The work and the dipole are unchecked. About a fifth of the library was added after this comparison: most of its magnets, ordered alloys and semimetals, every crystal of over 24 atoms, and those with Pr, Nd or a noble gas.", "properties": {"valence offset": {"bar": "missed, with a mean error in a change of 0.92 eV, against a bar of 0.35 and 1.76 for predicting no change", "least_change_taken_as_resolved": "0.95 eV"}, "conduction offset": {"bar": "missed, with a mean error in a change of 0.70 eV, against a bar of 0.35 and 1.42 for predicting no change", "least_change_taken_as_resolved": "0.95 eV"}}}, "known_limit": "Our DFT code often warns that a k-mesh, which is shifted off Γ, lacks the crystal's symmetry. For 107 bulk crystals with that warning, the HSE06 gaps were within 0.1 eV of VASP's. Its effect on the slabs is untested.", "warnings": ["Nothing tests how far the two crystals would react in time, or whether this interface could be grown. Other faces, endings or oxygen contents can give very different values."], "caution": "Some of these results are doubtful; see the notes after them.", "substrate": {"formula": "CsGeI3", "space_group": "R3m", "lattice_lengths_A": [8.339, 8.339, 10.515], "face": "(11-20)", "cells_in_the_ending": 1, "outer_planes_before_relaxing": "I, CsGeI at 2.1 Å (the cut goes through a plane of I₂, and leaves it partly filled, with I)", "on_the_relaxed_bare_face": "each element's outermost atom lies at a depth of 0.0 Å for I, 1.6 Å for Ge and 2.1 Å for Cs", "hse06_gap_eV": 1.07, "r2scan_rvv10_gap_without_spin_orbit_coupling_eV": 0.84, "spin_orbit_coupling_included": true, "bare_ionisation_energy_eV": 5.2, "bare_electron_affinity_eV": 4.13}, "film": {"formula": "MoS2", "space_group": "R3m", "lattice_lengths_A": [3.178, 3.178, 18.608], "face": "(0001)", "cells_in_the_ending": 1, "outer_planes_before_relaxing": "S, Mo at 1.6 Å", "on_the_relaxed_bare_face": "each element's outermost atom lies at a depth of 0.0 Å for S and 1.5 Å for Mo", "note": "The lattice lengths are the unstrained crystal's, and the bare levels the strained film's.", "hse06_gap_eV": 1.41, "r2scan_rvv10_gap_without_spin_orbit_coupling_eV": 1.02, "spin_orbit_coupling_included": true, "bare_ionisation_energy_eV": 5.86, "bare_electron_affinity_eV": 4.45}, "fit": "11 cells of MoS₂(0001) on 2 of CsGeI₃(11-20), with [4-510] along [1-102], in 101.3 Å² and 192 atoms; the film is strained by +4.5% and +0.7% in the plane and −0.9% along its normal", "values": {"valence_offset_eV": -0.52, "conduction_offset_eV": -0.17, "work_of_separation_J_per_m2": 0.14, "shortest_distance_across_A": 3.43, "interface_dipole_eV": 0.14, "alignment": "staggered (type II), with the lower conduction edge in MoS₂ and the higher valence edge in CsGeI₃"}, "standard_errors": {}, "definitions": {"valence_offset_eV": "The film's valence edge less the substrate's.", "conduction_offset_eV": "The film's conduction edge less the substrate's.", "work_of_separation_J_per_m2": "The energy to part the interface into two relaxed slabs, with the film still strained.", "shortest_distance_across_A": "The shortest distance between an atom of the substrate and one of the film.", "interface_dipole_eV": "How far joining raises the film's levels against the substrate's, from where a common vacuum level puts them."}, "search": ["the learned potential PET-MAD, with D3's dispersion, relaxed 32 placings, and has a work of separation of 0.13 J/m² for this one", "CsGeI₃ ends, before relaxing and in one cell of its face, in I, CsGeI at 2.1 Å (the cut goes through a plane of I₂, and leaves it partly filled, with I)", "MoS₂ ends, before relaxing and in one cell of its face, in S, Mo at 1.6 Å"], "other_endings": [], "bonding": "shortest distance across 3.43 Å (S–I, the film's atom first); contacts within 1.17 times their covalent radii and 0.7 Å of both atoms' shortest: none", "structure": {"cell_A": [[0.233, 8.501, 0.0], [-11.911, 0.0, 0.0], [0.0, 0.0, 64.0]], "symbols": "I Cs Ge I I I Cs Ge I I I Cs Ge I I I Cs Ge I I I Cs Ge I I I Cs Ge I I I Cs Ge I I I Cs Ge I I I Cs Ge I I I Cs Ge I I I Cs Ge I I I Cs Ge I I S Mo S S Mo S S Mo S S Mo S S Mo S S Mo S S Mo S S Mo S S Mo S S Mo S S Mo S S Mo S S Mo S S Mo S S Mo S S Mo S S Mo S S Mo S S Mo S S Mo S S Mo S S Mo S S Mo S S Mo S S Mo S S Mo S S Mo S S Mo S S Mo S S Mo S S Mo S S Mo S S Mo S S Mo S S Mo S S Mo S S Mo S S Mo S S Mo S S Mo S S Mo S S Mo S S Mo S S Mo S", "substrate_atoms": 60, "positions_from_the_learned_potential_A": [[-2.78, 2.8, 7.6], [-11.75, 4.22, 9.75], [-2.77, 0.59, 9.19], [-0.06, 0.03, 9.27], [-2.92, 1.97, 11.57], [-2.81, 6.31, 11.5], [0.23, 8.5, 13.61], [-2.68, 4.5, 13.61], [0.06, 4.21, 13.61], [-2.83, 6.32, 15.68], [-2.95, 2.07, 15.71], [0.11, 4.25, 17.78], [-2.8, 0.25, 17.78], [0.18, 8.47, 17.78], [-2.95, 2.07, 19.84], [-2.83, 6.32, 19.88], [0.23, 8.5, 21.95], [-2.68, 4.5, 21.95], [0.06, 4.21, 21.95], [-2.83, 6.32, 24.01], [-2.95, 2.07, 24.05], [0.11, 4.25, 26.12], [-2.8, 0.25, 26.12], [0.18, 8.47, 26.12], [-2.9, 2.06, 28.23], [-2.8, 6.16, 28.09], [-11.81, 0.11, 29.96], [-2.67, 4.98, 30.58], [0.03, 4.37, 30.59], [-2.67, 7.36, 31.88], [-8.74, 2.8, 7.6], [-5.79, 4.22, 9.75], [-8.73, 0.59, 9.19], [-6.01, 0.03, 9.27], [-8.87, 1.97, 11.57], [-8.77, 6.31, 11.5], [-5.72, 8.5, 13.61], [-8.63, 4.5, 13.61], [-5.89, 4.21, 13.61], [-8.78, 6.32, 15.68], [-8.9, 2.07, 15.71], [-5.84, 4.25, 17.78], [-8.75, 0.25, 17.78], [-5.78, 8.47, 17.78], [-8.9, 2.07, 19.84], [-8.78, 6.32, 19.88], [-5.72, 8.5, 21.95], [-8.63, 4.5, 21.95], [-5.89, 4.21, 21.95], [-8.78, 6.32, 24.01], [-8.9, 2.07, 24.05], [-5.84, 4.25, 26.12], [-8.75, 0.25, 26.12], [-5.78, 8.47, 26.12], [-8.89, 2.06, 28.23], [-8.81, 6.13, 28.05], [-5.9, 0.2, 30.01], [-8.64, 4.84, 30.47], [-5.91, 4.32, 30.46], [-8.61, 7.13, 31.87], [-5.68, 1.64, 56.4], [-7.5, 1.13, 54.87], [-5.68, 1.64, 53.34], [-5.28, 3.47, 50.31], [-7.1, 2.96, 48.78], [-5.28, 3.47, 47.25], [-7.1, 2.95, 44.17], [-5.69, 1.67, 42.63], [-7.09, 2.95, 41.1], [-5.68, 1.69, 38.07], [-7.51, 1.19, 36.55], [-5.7, 1.68, 34.99], [-8.91, 2.41, 56.4], [-10.73, 1.9, 54.87], [-8.91, 2.41, 53.34], [-8.5, 4.24, 50.31], [-10.32, 3.74, 48.78], [-8.5, 4.24, 47.25], [-10.32, 3.73, 44.17], [-8.91, 2.45, 42.63], [-10.32, 3.72, 41.1], [-8.92, 2.46, 38.08], [-10.74, 1.95, 36.54], [-8.92, 2.46, 35.01], [-0.23, 3.18, 56.4], [-2.04, 2.68, 54.87], [-0.22, 3.18, 53.34], [-11.73, 5.01, 50.31], [-1.64, 4.51, 48.78], [-11.73, 5.01, 47.25], [-1.64, 4.5, 44.17], [-0.23, 3.22, 42.63], [-1.64, 4.5, 41.1], [-0.24, 3.22, 38.08], [-2.05, 2.72, 36.53], [-0.23, 3.23, 35.0], [-4.45, 7.05, 56.4], [-6.27, 6.54, 54.87], [-4.45, 7.05, 53.34], [-4.28, 0.38, 50.31], [-5.86, 8.37, 48.78], [-4.28, 0.38, 47.25], [-5.86, 8.36, 44.17], [-4.46, 7.08, 42.63], [-5.86, 8.36, 41.1], [-4.45, 7.09, 38.08], [-6.28, 6.59, 36.56], [-4.48, 7.08, 35.02], [-7.68, 7.82, 56.4], [-9.5, 7.31, 54.87], [-7.68, 7.82, 53.34], [-7.51, 1.15, 50.31], [-9.32, 0.64, 48.78], [-7.5, 1.15, 47.25], [-9.32, 0.63, 44.17], [-7.68, 7.86, 42.63], [-9.32, 0.63, 41.1], [-7.69, 7.87, 38.09], [-9.51, 7.36, 36.55], [-7.67, 7.88, 35.04], [-11.14, 0.09, 56.4], [-0.81, 8.09, 54.87], [-11.14, 0.09, 53.34], [-10.73, 1.92, 50.31], [-0.64, 1.42, 48.78], [-10.73, 1.92, 47.25], [-0.64, 1.41, 44.17], [-11.14, 0.13, 42.63], [-0.64, 1.41, 41.1], [-11.15, 0.14, 38.07], [-0.82, 8.13, 36.54], [-11.14, 0.13, 35.0], [-2.45, 0.86, 56.4], [-4.27, 0.36, 54.87], [-2.45, 0.86, 53.34], [-2.05, 2.7, 50.31], [-3.87, 2.19, 48.78], [-2.05, 2.69, 47.25], [-3.87, 2.18, 44.17], [-2.46, 0.9, 42.63], [-3.87, 2.18, 41.1], [-2.46, 0.91, 38.07], [-4.28, 0.4, 36.54], [-2.46, 0.91, 35.0], [-3.45, 3.95, 56.4], [-5.27, 3.45, 54.87], [-3.45, 3.96, 53.34], [-3.05, 5.79, 50.31], [-4.87, 5.28, 48.78], [-3.05, 5.78, 47.25], [-4.87, 5.27, 44.17], [-3.46, 3.99, 42.63], [-4.86, 5.27, 41.1], [-3.46, 4.0, 38.06], [-5.28, 3.5, 36.53], [-3.46, 4.0, 35.0], [-6.68, 4.73, 56.4], [-8.5, 4.22, 54.87], [-6.68, 4.73, 53.34], [-6.27, 6.56, 50.31], [-8.09, 6.05, 48.78], [-6.27, 6.56, 47.25], [-8.09, 6.04, 44.17], [-6.68, 4.77, 42.63], [-8.09, 6.04, 41.1], [-6.69, 4.77, 38.08], [-8.51, 4.27, 36.54], [-6.7, 4.78, 35.01], [-9.91, 5.5, 56.4], [-11.73, 5.0, 54.87], [-9.91, 5.5, 53.34], [-9.5, 7.33, 50.31], [-11.32, 6.83, 48.78], [-9.5, 7.33, 47.25], [-11.32, 6.82, 44.17], [-9.91, 5.54, 42.63], [-11.32, 6.82, 41.1], [-9.91, 5.55, 38.08], [-11.73, 5.04, 36.55], [-9.92, 5.54, 35.01], [-1.22, 6.27, 56.4], [-3.04, 5.77, 54.87], [-1.22, 6.27, 53.34], [-0.82, 8.1, 50.31], [-2.64, 7.6, 48.78], [-0.82, 8.1, 47.25], [-2.64, 7.59, 44.17], [-1.23, 6.31, 42.63], [-2.64, 7.59, 41.1], [-1.23, 6.32, 38.08], [-3.05, 5.81, 36.54], [-1.22, 6.31, 35.02]], "relaxed_positions_A": [[-2.78, 2.8, 7.6], [-11.75, 4.22, 9.75], [-2.77, 0.59, 9.19], [-0.06, 0.03, 9.27], [-2.92, 1.97, 11.57], [-2.81, 6.31, 11.5], [0.23, 8.5, 13.61], [-2.68, 4.5, 13.61], [0.06, 4.21, 13.61], [-2.83, 6.32, 15.68], [-2.95, 2.07, 15.71], [0.11, 4.25, 17.78], [-2.8, 0.25, 17.78], [0.18, 8.47, 17.78], [-2.95, 2.07, 19.84], [-2.83, 6.32, 19.88], [0.23, 8.5, 21.95], [-2.68, 4.5, 21.95], [0.06, 4.21, 21.95], [-2.83, 6.32, 24.01], [-2.95, 2.07, 24.05], [0.11, 4.25, 26.12], [-2.8, 0.25, 26.12], [0.18, 8.47, 26.12], [-2.9, 2.06, 28.22], [-2.82, 6.16, 28.08], [-11.84, 0.09, 29.96], [-2.69, 4.95, 30.53], [0.05, 4.41, 30.56], [-2.69, 7.29, 31.88], [-8.74, 2.8, 7.6], [-5.79, 4.22, 9.75], [-8.73, 0.59, 9.19], [-6.01, 0.03, 9.27], [-8.87, 1.97, 11.57], [-8.77, 6.31, 11.5], [-5.72, 8.5, 13.61], [-8.63, 4.5, 13.61], [-5.89, 4.21, 13.61], [-8.78, 6.32, 15.68], [-8.9, 2.07, 15.71], [-5.84, 4.25, 17.78], [-8.75, 0.25, 17.78], [-5.78, 8.47, 17.78], [-8.9, 2.07, 19.84], [-8.78, 6.32, 19.88], [-5.72, 8.5, 21.95], [-8.63, 4.5, 21.95], [-5.89, 4.21, 21.95], [-8.78, 6.32, 24.01], [-8.9, 2.07, 24.05], [-5.84, 4.25, 26.12], [-8.75, 0.25, 26.12], [-5.78, 8.47, 26.12], [-8.89, 2.05, 28.23], [-8.8, 6.13, 28.04], [-5.92, 0.16, 29.99], [-8.65, 4.82, 30.43], [-5.89, 4.38, 30.47], [-8.65, 7.1, 31.86], [-5.68, 1.6, 56.43], [-7.5, 1.09, 54.9], [-5.68, 1.6, 53.36], [-5.27, 3.43, 50.34], [-7.09, 2.92, 48.8], [-5.27, 3.43, 47.27], [-7.09, 2.91, 44.19], [-5.68, 1.63, 42.66], [-7.09, 2.91, 41.12], [-5.68, 1.69, 38.07], [-7.5, 1.19, 36.56], [-5.69, 1.68, 35.01], [-8.91, 2.37, 56.43], [-10.73, 1.86, 54.9], [-8.9, 2.37, 53.36], [-8.5, 4.2, 50.34], [-10.32, 3.7, 48.8], [-8.5, 4.2, 47.27], [-10.32, 3.69, 44.19], [-8.91, 2.41, 42.66], [-10.32, 3.68, 41.12], [-8.92, 2.46, 38.08], [-10.73, 1.95, 36.54], [-8.91, 2.46, 35.02], [-0.22, 3.14, 56.43], [-2.04, 2.64, 54.9], [-0.22, 3.14, 53.36], [-11.73, 4.97, 50.34], [-1.64, 4.47, 48.8], [-11.73, 4.97, 47.27], [-1.64, 4.46, 44.19], [-0.23, 3.18, 42.66], [-1.63, 4.46, 41.12], [-0.23, 3.22, 38.07], [-2.05, 2.73, 36.54], [-0.23, 3.23, 35.02], [-4.45, 7.01, 56.43], [-6.27, 6.5, 54.9], [-4.45, 7.01, 53.36], [-4.28, 0.34, 50.34], [-5.86, 8.33, 48.8], [-4.27, 0.34, 47.27], [-5.86, 8.32, 44.19], [-4.45, 7.04, 42.66], [-5.86, 8.32, 41.12], [-4.45, 7.1, 38.08], [-6.28, 6.59, 36.56], [-4.47, 7.09, 35.03], [-7.68, 7.78, 56.43], [-9.49, 7.27, 54.9], [-7.67, 7.78, 53.36], [-7.5, 1.11, 50.34], [-9.32, 0.6, 48.8], [-7.5, 1.11, 47.27], [-9.32, 0.59, 44.19], [-7.68, 7.82, 42.66], [-9.32, 0.59, 41.12], [-7.69, 7.87, 38.09], [-9.5, 7.36, 36.55], [-7.67, 7.88, 35.05], [-11.14, 0.05, 56.43], [-0.81, 8.05, 54.9], [-11.13, 0.05, 53.36], [-10.73, 1.88, 50.34], [-0.64, 1.38, 48.8], [-10.73, 1.88, 47.27], [-0.64, 1.37, 44.19], [-11.14, 0.09, 42.66], [-0.64, 1.37, 41.12], [-11.15, 0.14, 38.07], [-0.82, 8.13, 36.54], [-11.14, 0.14, 35.01], [-2.45, 0.82, 56.43], [-4.27, 0.32, 54.9], [-2.45, 0.82, 53.36], [-2.05, 2.66, 50.34], [-3.87, 2.15, 48.8], [-2.05, 2.65, 47.27], [-3.87, 2.14, 44.19], [-2.46, 0.86, 42.66], [-3.86, 2.14, 41.12], [-2.46, 0.91, 38.06], [-4.28, 0.41, 36.54], [-2.46, 0.91, 35.01], [-3.45, 3.92, 56.43], [-5.27, 3.41, 54.9], [-3.45, 3.92, 53.36], [-3.04, 5.75, 50.34], [-4.86, 5.24, 48.8], [-3.04, 5.75, 47.27], [-4.86, 5.23, 44.19], [-3.45, 3.95, 42.66], [-4.86, 5.23, 41.12], [-3.46, 4.0, 38.06], [-5.28, 3.5, 36.54], [-3.46, 4.01, 35.0], [-6.68, 4.69, 56.43], [-8.5, 4.18, 54.9], [-6.68, 4.69, 53.36], [-6.27, 6.52, 50.34], [-8.09, 6.01, 48.8], [-6.27, 6.52, 47.27], [-8.09, 6.0, 44.19], [-6.68, 4.73, 42.66], [-8.09, 6.0, 41.12], [-6.68, 4.77, 38.08], [-8.5, 4.27, 36.55], [-6.69, 4.78, 35.02], [-9.9, 5.46, 56.43], [-11.72, 4.96, 54.9], [-9.9, 5.46, 53.36], [-9.5, 7.29, 50.34], [-11.32, 6.79, 48.8], [-9.5, 7.29, 47.27], [-11.32, 6.78, 44.19], [-9.91, 5.5, 42.66], [-11.32, 6.78, 41.12], [-9.91, 5.55, 38.08], [-11.73, 5.04, 36.56], [-9.92, 5.54, 35.03], [-1.22, 6.23, 56.43], [-3.04, 5.73, 54.9], [-1.22, 6.23, 53.36], [-0.82, 8.07, 50.34], [-2.63, 7.56, 48.8], [-0.81, 8.06, 47.27], [-2.63, 7.55, 44.19], [-1.23, 6.27, 42.66], [-2.63, 7.55, 41.12], [-1.23, 6.32, 38.07], [-3.05, 5.82, 36.54], [-1.21, 6.31, 35.02]], "largest_force_eV_per_A": 0.029}, "notes_on_the_results": {"warnings": ["CsGeI₃'s bare levels, and so the dipole, are those of its partly filled plane, and may be far from a real surface's. So may the line-up, where the crystals hardly bond."]}, "run_times": ["structure search with the learned potential PET-MAD and D3 (192 atoms): 247 s on 16 vCPUs (AMD EPYC).", "r²SCAN+rVV10 potentials and edges of a bulk crystal in our DFT code, 2 runs (3 to 5 atoms): 9 to 18 s each on 16 vCPUs (AMD EPYC).", "HSE06 band edges of a bulk crystal in our DFT code, 2 runs (3 to 5 atoms): 12 to 17 s each on 16 vCPUs (AMD EPYC).", "r²SCAN+rVV10 relaxation of a slab in our DFT code, 3 runs (60 to 192 atoms): 120 to 426 s each on 16 vCPUs (Intel Xeon).", "r²SCAN+rVV10 single point of a slab in our DFT code, 3 runs (60 to 192 atoms): 84 to 373 s each on 16 vCPUs (Intel Xeon)."]}